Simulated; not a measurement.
{"series": "Core-level shifts of the host's atoms around a guest on a site of Sn next to a vacancy of O in litharge-type SnO", "what_changes": "the guest and the charge, and with them at times the shape or the kind of site", "about": "These values are gathered from the members' own records, and the series may have further members that aren't given here. A pair of members is compared in the methods that have both. The methods disagree on it if two put it in opposite orders, each by more than any stated margin, and it's otherwise too close to tell if one is within that margin. Signs are counted likewise. A percentage is null where the mean size is within the margin. Agreement between methods doesn't show that they're right.", "quantities": [{"quantity": "the O 1s shift of any O that is bonded to H, or else of the defect's own O, or else of the one whose bonds it changes most, or if our count of bonds finds none, of the one within 5.5 Å that has the largest initial-state shift, against its own site in the perfect crystal (or, if it's on none, the mean of the sites), in eV", "methods_and_checks": ["Each is a ΔSCF shift in VASP, with a whole core hole, on r²SCAN's structure in a cell of 120 sites, and is positive for a higher binding energy. A small v is a vacancy. This method missed its lab check: r²SCAN's shifts of hosts' atoms were a mean 56% off those measured for the same bonds at surfaces, at interfaces and in films, mostly too large at charged defects and too small at neutral ones, and its shifts of guests were 89% off. That of Si–H in silicon had the wrong sign, and no metal's line was checked."], "members": [{"member": "In_Sn–v_O(+1)", "note": "The O is on or near a site of its own, 2.4 Å from the nearest part of the defect, and has 3 Sn at 2.15 to 2.26 Å and 1 In at 2.41 Å.", "r²SCAN": 0.03, "HSE06": 0.04, "PBEsol": 0.04}, {"member": "In_Sn–v_O(-1)", "note": "The O is on or near a site of its own, 2.4 Å from the nearest part of the defect, and has 3 Sn at 2.17 to 2.19 Å and 1 In at 2.38 Å.", "r²SCAN": -0.35, "HSE06": -0.35, "PBEsol": -0.35}, {"member": "K_Sn–v_O(+1)", "note": "The O is on or near a site of its own, 2.6 Å from the nearest part of the defect, and has 3 Sn at 2.13 to 2.18 Å and 1 K at 2.62 Å. Another O's initial-state shift in r²SCAN is the other way, +0.42 eV against this one's -0.27.", "r²SCAN": -0.12, "HSE06": -0.13, "PBEsol": -0.12}, {"member": "Na_Sn–v_O(+1)", "note": "The O is on or near a site of its own, 2.3 Å from the nearest part of the defect, and has 3 Sn at 2.13 to 2.18 Å and 1 Na at 2.27 Å. Another O's initial-state shift in r²SCAN is the other way, +0.42 eV against this one's -0.23.", "r²SCAN": -0.05, "HSE06": -0.06, "PBEsol": -0.05}], "agreement": {"margin": 0.1, "all methods": {"on_each_member's_sign": {"agree": 2, "disagree": 0, "too_close_to_tell": 2}, "on_each_pair's_order": {"agree": 4, "disagree": 0, "too_close_to_tell": 2}}, "HSE06 against r²SCAN": {"on_each_member's_sign": {"agree": 2, "disagree": 0, "too_close_to_tell": 2}, "on_each_pair's_order": {"agree": 4, "disagree": 0, "too_close_to_tell": 2}, "mean_difference": -0.0025, "mean_absolute_difference_as_percent_of_the_mean_size": 5.5, "mean_absolute_difference_in_changes_between_members_as_percent_of_their_mean_size": 5.8}, "PBEsol against r²SCAN": {"on_each_member's_sign": {"agree": 2, "disagree": 0, "too_close_to_tell": 2}, "on_each_pair's_order": {"agree": 4, "disagree": 0, "too_close_to_tell": 2}, "mean_difference": 0.0025, "mean_absolute_difference_as_percent_of_the_mean_size": 1.8, "mean_absolute_difference_in_changes_between_members_as_percent_of_their_mean_size": 2.5}}}, {"quantity": "the Sn 3d shift of the defect's own Sn, or else of the one whose bonds it changes most, or if our count of bonds finds none, of the one within 5.5 Å that has the largest initial-state shift, against its own site in the perfect crystal (or, if it's on none, the mean of the sites), in eV", "methods_and_checks": ["Each is a ΔSCF shift in VASP, with a whole core hole, on r²SCAN's structure in a cell of 120 sites, and is positive for a higher binding energy. A small v is a vacancy. This method missed its lab check: r²SCAN's shifts of hosts' atoms were a mean 56% off those measured for the same bonds at surfaces, at interfaces and in films, mostly too large at charged defects and too small at neutral ones, and its shifts of guests were 89% off. That of Si–H in silicon had the wrong sign, and no metal's line was checked."], "members": [{"member": "In_Sn–v_O(+1)", "note": "The Sn is on or near a site of its own, 2.3 Å from the nearest part of the defect, and has 3 O at 2.14 to 2.17 Å. With the hole the far atoms feel only part of the charge that they do of a hole in the perfect crystal (62% in PBEsol). So some charge may have fallen towards that hole, or another final state may lie close by, and this shift is less sure.", "r²SCAN": 0.13, "HSE06": 0.2, "PBEsol": 0.15}, {"member": "In_Sn–v_O(-1)", "note": "The Sn is on or near a site of its own, 2.1 Å from the nearest part of the defect, and has 3 O at 2.24 to 2.29 Å. With the hole the far atoms feel only part of the charge that they do of a hole in the perfect crystal (68% in PBEsol). So some charge may have fallen towards that hole, or another final state may lie close by, and this shift is less sure.", "r²SCAN": -0.73, "HSE06": -0.76, "PBEsol": -0.65}, {"member": "K_Sn–v_O(+1)", "note": "The Sn is on or near a site of its own, 4.4 Å from the nearest part of the defect, and has 4 O at 2.14 to 2.50 Å.", "r²SCAN": 0.24, "HSE06": 0.26, "PBEsol": 0.23}, {"member": "Na_Sn–v_O(+1)", "note": "The Sn is on or near a site of its own, 2.4 Å from the nearest part of the defect, and has 3 O at 2.13 to 2.14 Å.", "r²SCAN": 0.16, "HSE06": 0.21, "PBEsol": 0.18}], "agreement": {"margin": 0.1, "all methods": {"on_each_member's_sign": {"agree": 4, "disagree": 0}, "on_each_pair's_order": {"agree": 3, "disagree": 0, "too_close_to_tell": 3}}, "HSE06 against r²SCAN": {"on_each_member's_sign": {"agree": 4, "disagree": 0}, "on_each_pair's_order": {"agree": 3, "disagree": 0, "too_close_to_tell": 3}, "mean_difference": 0.0275, "mean_absolute_difference_as_percent_of_the_mean_size": 13.5, "mean_absolute_difference_in_changes_between_members_as_percent_of_their_mean_size": 11.2}, "PBEsol against r²SCAN": {"on_each_member's_sign": {"agree": 4, "disagree": 0}, "on_each_pair's_order": {"agree": 3, "disagree": 0, "too_close_to_tell": 3}, "mean_difference": 0.0275, "mean_absolute_difference_as_percent_of_the_mean_size": 10.3, "mean_absolute_difference_in_changes_between_members_as_percent_of_their_mean_size": 9.2}}}]}